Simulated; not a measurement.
{"formula": "La5Ni2As", "space_group": "I4/mcm", "property": "plasma frequency and Fermi velocity", "method": {"name": "r²SCAN", "program": "The DFT code and BoltzTraP2 26.3.1", "known_error": "In our tests on 28 metals, its plasma frequencies missed the measured ones by 13% in the median and were mostly too high, most of all in the magnets Fe and FeSn, at 1.7 and 2.6 times the measured."}, "notes": ["BoltzTraP2 interpolated the bands from 851 irreducible k-points. The sums over the Fermi surface are at 300 K, without spin–orbit coupling. The plasma frequency is Drude's, unscreened. All electrons are taken to have one mean free path λ, which isn't calculated. Correlations that make electrons heavier are left out."], "structure": {"cell": {"a": 8.076, "c": 13.015}, "sites": [["La", "4c", 0, 0, 0], ["La", "16l", 0.1597, 0.6597, 0.1406], ["Ni", "8h", 0.3757, 0.8757, 0], ["As", "4a", 0, 0, 0.25]], "relaxed_in": "r²SCAN", "starting_structure": "a guess, made by putting other elements into a structure that a learned potential had relaxed, and scaling its cell"}, "values": {"plasma_frequency_eV": 2.26, "rms_fermi_velocity_1e5_m_per_s": 2.24, "resistivity_times_mean_free_path_1e-16_ohm_m2": 24.2, "lowest_plasma_frequency_eV": 1.66, "highest_plasma_frequency_eV": 2.51, "resistivity_times_mean_free_path_along_best_axis_1e-16_ohm_m2": 20.6, "resistivity_times_mean_free_path_along_worst_axis_1e-16_ohm_m2": 37.6}, "ground_state": {"method": "r²SCAN", "program": "dft", "energy_above_hull_meV_per_atom": 75, "magnetic_order": "none"}, "notes_on_the_results": {"notes": ["The plasma frequency is 2.51 eV in the ab plane and 1.66 along c, with a root mean square of 2.26. On their own k-mesh, these sums have 1.03 states per eV and atom at the Fermi level.", "The resistivity times λ is 20.6 × 10⁻¹⁶ Ω m² in the ab plane and 37.6 along c, with a harmonic mean of 24.2."]}, "run_times": {"this_property": ["r²SCAN single point with band energies, 9 runs (16 atoms, 5×5×5 k-mesh): from 8 s (bands at 27 k-points) to 89 s (bands at 320 k-points) on 16 vCPUs, summing to 6.2 min.", "BoltzTraP2, band interpolation and Boltzmann transport, 5 runs (16 atoms): from 3 s (11 bands, 27 irreducible k-points) to 9 s (12 bands, 851 irreducible k-points) on 4 vCPUs (AMD EPYC), summing to 22 s.", "Together these used 1.7 vCPU-hours."]}}